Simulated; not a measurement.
{"property": "local vibrational modes of a defect", "host": "4H-SiC", "formula": "SiC", "defect": "Sc on a site of Si paired with an interstitial F", "symbol": "Sc_Si–F_i", "charge": "-2", "space_group_of_the_host": "P6_3mc", "series": ["Local modes of an interstitial F paired with another defect, in 4H-SiC", "Local modes of Sc_Si–F_i in 4H-SiC, by charge", "Local modes of Sc_Si–F_i(-2) across hosts"], "method": "Every value is calculated by DFT, and not measured, in the plane-wave PAW program VASP 6.6.1, and is in the meta-GGA r²SCAN unless it's under another method's name. The cell has 96 sites, on the lattice of r²SCAN in our DFT code, with one mean-value k-point, a cutoff of 500 eV and the PAW files C_GW_new, F_GW_new, Sc_sv_GW and Si. Its charge has a uniform background, and its forces no correction for that. Each run began with a rough one in PBEsol, from neutral atoms, whose mismatch in charge can set off a BRMIX warning there. The form and spin that it starts from were the lowest at this charge in HSE06, in a search of many sites, shapes and spins in our DFT code, on an earlier build, in which this charge is stable for some Fermi levels. That leaves out states whose carrier spreads into the host's bands. Such a search misses a lower form in about 4% of cases. r²SCAN relaxed that start, and moved the light atom (F#1) by ±0.02 Å along three axes. The other force constants began as the perfect supercell's in r²SCAN, with guessed springs for new bonds. Those that a local mode needs were then calculated, by further moves along it, until at least 95% of it lay along calculated moves. That analysis is by our own code. To compare methods, the screened hybrid HSE06 and the GGAs PBEsol and RPBE were each set to relax the defect in that cell, and to move it there along the highest of those modes, up to three (only the highest of a degenerate set), allowing for a small change in their shape. All keep that one lattice. Each method's own would change its values. There is no dispersion term, spin–orbit coupling, temperature or zero-point expansion of the lattice.", "lab_check": "For modes of heavier atoms, r²SCAN passed a check against 45 measured lines in semiconductors, with none in an oxide. It found no mode for one. Its harmonic values of the rest were 2.0% off on average and 9% at worst, and its changes between defects in one host were 8% off, with the right sign in 269 of the 270 that were over 3%. HSE06 was about 2% off, and PBEsol and RPBE 3 to 4% too low. Over both H and heavier atoms, 45 isotope shifts were 4.6% off. Most of the measured lines were read in abstracts, reviews and tables, and no mode in a gap of the host's bands was among them.", "known_error": "In 95 defects in oxides, nitrides and other crystals with wide gaps, a cell of about twice this size changed local modes by 0.5% on average and 2.6% at most, but for one that relaxed otherwise. A 2×2×2 k-mesh changed those of about 120 defects by 0.2% on average and 3% at most. Harder PAW files at 950 eV changed 115 defects' modes by 0.5% on average and 7% at most. Moving every atom changed three defects' by at most 0.2%. A mode near a band's edge can count as local in one cell and not in another, and one can be missed if it's weakly localised, above all in a gap, or if it lies mostly on a displaced neighbour. Under 1,000 cm⁻¹ HSE06's values, which come from its forces, are now and then rough. ", "definitions": "A local mode here lies outside the perfect crystal's phonon bands (over 1% above their top, or in a gap and 2.5% clear of them), and has at least 30% of its kinetic energy on the light atoms and their neighbours. The defect's other atoms may have modes of their own, which are given apart, and only where they were calculated and lie over 2% above the bands. The point group is that of the atoms within about 3 Å of the defect, to 0.05 Å. Modes that it makes degenerate are given as one, at their mean, since the cell's shape and its k-points can split them, and can lower the point group too. Wavenumbers are harmonic unless they're called anharmonic, and are for each element's commonest isotope. Whether a mode shows in infrared absorption or Raman scattering isn't calculated. A light atom's force constants and own wavenumbers are with every other atom held, along its three principal axes, and aren't lines of a spectrum. Its quartiles are those of the wavenumbers among which its kinetic energy along that axis is shared once all atoms move. Inside the host's bands these are rough, since they rest mostly on the perfect crystal's force constants, and are no sharp lines. A small v is a vacancy.", "structure_in_r²SCAN": {"shape": "One Sc lies on a 4-fold site of Si, with 4 C at 2.12 to 2.17 Å and 1 F at 2.20 Å. One F lies between the sites, with 3 Si at 1.90 to 2.07 Å, 1 Sc at 2.20 Å and 6 C at 2.24 to 2.42 Å. Those two atoms are 2.20 Å apart.", "point_group": "Cs", "atoms_Å": {"F#1": "0.000 0.000 0.000", "Si#2": "-0.165 -1.717 -0.789", "Si#3": "1.405 1.004 -0.791", "Si#4": "-1.656 0.956 -0.790", "Sc#5": "1.338 -0.771 1.567", "C#6": "-0.372 -1.940 1.054", "C#7": "1.494 1.294 1.052", "C#8": "1.494 -0.861 -1.467", "C#9": "-1.712 0.987 1.135", "Si#10": "2.998 1.936 1.731", "Si#11": "-0.177 -3.563 1.732", "C#12": "1.404 -0.809 3.733"}, "largest_force_left_eV/Å": 0.006}, "electrons_in_r²SCAN": {"net_spin_μB": 0, "least_gap_within_one_spin_at_the_k_point_eV": 2.55, "energies_of_other_net_spins_above_it_unrelaxed_eV": {"2 μB": 2.58}}, "top_of_the_host's_phonon_bands_in_r²SCAN": "956 cm⁻¹, from the force constants of a perfect cell of 160 sites. Those lack the long-range field of the longest longitudinal optical waves, which may lie higher, or in a gap. Without that field a gap among the optical bands can also close, and a mode in it then isn't listed.", "local_modes": [{"r²SCAN_wavenumber_cm⁻¹": 1056, "degeneracy": 1, "lies": "10% above the host's phonon bands", "motion": "It's mostly a motion of other atoms, with under a tenth of its kinetic energy on F#1.", "shares_of_its_kinetic_energy": {"C#6": 0.59, "C#7": 0.21, "Si#11": 0.08, "Si#10": 0.03}, "moves_for_a_longest_of_1": {"F#1": "0.00 0.05 -0.08", "Si#2": "0.00 0.04 -0.05", "C#6": "0.08 -0.92 0.39", "C#7": "0.50 0.23 0.23", "C#9": "-0.11 0.07 0.06", "Si#10": "-0.13 -0.05 -0.05", "Si#11": "-0.03 0.22 -0.09"}, "changes_of_bonds_with_those_moves": {"F#1–C#7": 0.59, "F#1–C#6": 1.05, "F#1–C#9": 0.16}, "isotopes_in_r²SCAN": [{"change": "¹³C in place of ¹²C at C#6", "wavenumber_cm⁻¹": 1022, "shift_cm⁻¹": -33.9}], "by_method_cm⁻¹": {"r²SCAN": 1056, "HSE06": 1060, "PBEsol": 1035, "RPBE": 1042}, "methods'_range_as_%_of_their_mean": 2.4}, {"r²SCAN_wavenumber_cm⁻¹": 1053, "degeneracy": 1, "lies": "10% above the host's phonon bands", "motion": "It's mostly a motion of other atoms, with under a tenth of its kinetic energy on F#1.", "shares_of_its_kinetic_energy": {"C#7": 0.59, "C#6": 0.21, "Si#10": 0.07, "F#1": 0.03, "Si#11": 0.03}, "moves_for_a_longest_of_1": {"F#1": "-0.10 -0.16 -0.02", "Si#3": "-0.02 -0.01 -0.06", "C#6": "-0.05 0.55 -0.24", "C#7": "0.83 0.38 0.40", "Si#10": "-0.20 -0.07 -0.09", "Si#11": "0.02 -0.12 0.05", "C#12": "0.03 0.05 0.00"}, "changes_of_bonds_with_those_moves": {"F#1–Si#2": -0.17, "F#1–Si#3": 0.15, "F#1–C#7": 1.13, "F#1–C#6": -0.73}, "isotopes_in_r²SCAN": [{"change": "¹³C in place of ¹²C at C#7", "wavenumber_cm⁻¹": 1021, "shift_cm⁻¹": -32.0}], "by_method_cm⁻¹": {"r²SCAN": 1053, "HSE06": 1056, "PBEsol": 1032, "RPBE": 1039}, "methods'_range_as_%_of_their_mean": 2.3}, {"r²SCAN_wavenumber_cm⁻¹": 670, "degeneracy": 1, "lies": "in the gap between the host's phonon bands, from 627 to 740 cm⁻¹", "motion": "It's mostly a motion of other atoms, with under a tenth of its kinetic energy on F#1.", "shares_of_its_kinetic_energy": {"C#7": 0.32, "C#6": 0.25, "C#12": 0.07, "Sc#5": 0.05, "Si#3": 0.04, "Si#2": 0.03, "C#9": 0.02}, "moves_for_a_longest_of_1": {"F#1": "-0.05 0.02 -0.09", "Si#2": "0.02 0.06 0.20", "Si#3": "-0.03 -0.07 0.22", "Sc#5": "0.14 -0.10 0.10", "C#6": "-0.64 -0.31 -0.51", "C#7": "-0.06 0.82 -0.57", "C#8": "0.07 0.01 0.07", "C#9": "0.12 -0.08 0.23", "Si#10": "0.00 -0.08 0.06", "Si#11": "0.06 0.04 0.05", "C#12": "0.00 -0.01 -0.46"}, "changes_of_bonds_with_those_moves": {"F#1–Si#2": -0.16, "F#1–Si#3": -0.17, "F#1–Sc#5": 0.29, "F#1–C#7": 0.22, "F#1–C#6": 0.19}, "by_method_cm⁻¹": {"r²SCAN": 670, "HSE06": 672, "PBEsol": 653, "RPBE": 655}, "methods'_range_as_%_of_their_mean": 2.9}, {"r²SCAN_wavenumber_cm⁻¹": 658, "degeneracy": 1, "lies": "in the gap between the host's phonon bands, from 627 to 740 cm⁻¹", "motion": "It's mostly a motion of other atoms, with under a tenth of its kinetic energy on F#1.", "shares_of_its_kinetic_energy": {"C#6": 0.36, "C#7": 0.26, "Sc#5": 0.08, "C#8": 0.07, "Si#2": 0.05, "Si#3": 0.04}, "moves_for_a_longest_of_1": {"Si#2": "0.14 0.06 0.19", "Si#3": "-0.02 0.15 -0.15", "Sc#5": "0.14 0.20 0.01", "C#6": "-0.77 -0.34 -0.54", "C#7": "0.07 -0.73 0.45", "C#8": "-0.22 -0.38 0.00", "C#9": "0.08 0.12 0.00", "Si#10": "-0.04 0.05 -0.05", "Si#11": "0.06 0.01 0.07"}, "changes_of_bonds_with_those_moves": {"F#1–Si#2": -0.11, "F#1–C#7": -0.19, "F#1–C#6": 0.21}}], "light_atoms_in_r²SCAN": [{"atom": "F#1", "neighbours_Å": {"Si#2": 1.897, "Si#3": 1.9, "Si#4": 2.069, "Sc#5": 2.201, "C#7": 2.239, "C#6": 2.239, "C#8": 2.264, "C#9": 2.279}, "principal_axes": [{"axis": "-0.43 -0.90 -0.05", "force_constant_eV/Å²": 16.8, "own_wavenumber_cm⁻¹": 491, "quartiles_cm⁻¹": [400, 470, 500]}, {"axis": "0.68 -0.29 -0.68", "force_constant_eV/Å²": 16.6, "own_wavenumber_cm⁻¹": 488, "quartiles_cm⁻¹": [370, 450, 490]}, {"axis": "0.60 -0.33 0.73", "force_constant_eV/Å²": 10.8, "own_wavenumber_cm⁻¹": 393, "quartiles_cm⁻¹": [290, 350, 410]}]}], "bonds_by_method_Å": {"mean from F#1 to Si#2 and Si#3": {"r²SCAN": 1.898, "HSE06": 1.901, "PBEsol": 1.913, "RPBE": 1.916}}, "host_crystal": {"primitive_cell_Å": ["3.0779 0.0000 0.0000", "-1.5390 2.6655 0.0000", "0.0000 0.0000 10.0772"], "supercell_matrices": {"96 sites": [[4, 2, 0], [-2, 2, 0], [1, 2, 1]]}}, "run_times": ["r²SCAN relaxation, force constants and local modes, in VASP, in the small cell (97 atoms): 3,463 s on 16 vCPUs (AMD EPYC).", "HSE06 relaxation and displacements, in VASP, in the small cell (97 atoms): 2,118 s on 32 vCPUs (Intel Xeon).", "PBEsol relaxation and displacements, in VASP, in the small cell (97 atoms): 643 s on 16 vCPUs (AMD EPYC).", "RPBE relaxation and displacements, in VASP, in the small cell (97 atoms): 350 s on 16 vCPUs (Intel Xeon).", "r²SCAN single point at another spin, in VASP, in the small cell (97 atoms): 144 s on 16 vCPUs (AMD EPYC)."]}